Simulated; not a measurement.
{"subject": "Diffusion of O in place of N, with one N vacancy, along the (10-13) twin boundary of TaN (WC type)", "series": ["Vacancies, alone or with a guest, diffusing along the (10-13) twin boundary of TaN (WC type), in which the moving element changes", "Diffusion of O in place of N, with one N vacancy, along grain boundaries of TaN (WC type), in which the boundary changes"], "method": "Plane-wave PAW r²SCAN, at a cutoff of 540 eV, with no spin–orbit coupling, zero-point energy, tunnelling or entropy. The periodic cell has 168 sites and one defect, 8.8 Å from its images. Its size is fixed, as are the atoms at its second boundary, 12.9 Å away. The perfect crystal's cell has 128 sites, and meshes that are about as dense. The perfect crystal's lowest form was also relaxed in r²SCAN in a cell of 432 sites. That changes its lowest energy by -0.14 eV in r²SCAN, and the segregation energies count from there. PBEsol and RPBE take r²SCAN's change. The perfect crystal's barriers are still the smaller cell's. A learned potential proposed the defect's forms and the hops between them, some of several atoms at once, within about 4.5 Å of the boundary. An optimiser of ours then relaxed on r²SCAN's forces the forms that might be lowest, and the forms and saddles of the lowest routes, aiming at 0.03 eV/Å, on 6 k-points and with a Gaussian smearing of 0.25 eV. Those runs had no spin. It passed by those of the host's hops that the potential, corrected by the case's DFT results, put about 0.3 eV or more under their route's top. For some lesser hop it found only a path that stays under the route's top, and no saddle. Hops in which atoms pass from site to site in a ring round the cell were left out. Each relaxed hop was traced from end to end, in steps that move no atom by more than about 1 Å, so a short one may have no points but its ends and its top. No frequencies were calculated. Each energy is a single point on 30 k-points, with a search for lower electronic states, extrapolated from a smearing of 0.15 eV. There the program solves a few k-points and interpolates to the rest, and the search's trials take a coarser mesh. The other methods are such single points on r²SCAN's deciding structures, on 30 k-points, scaled to their own volume of TaN: PBEsol (510 eV, lengths × 0.9954) and RPBE (510 eV, lengths × 1.0098). Lengths, charges and moments are r²SCAN's. A route is a chain of hops that carries O on without end, at least partly along the named direction, and its migration barrier is its highest point over that defect's lowest form. A guest and its vacancy or extra atom travel together, within about half the cell's width, so routes on which they part are left out. Of the host's atoms only N was sent from site to site, so forms and routes with antisites weren't sought, though any that turned up count. They could raise or lower the barrier. Each migration barrier counts from the lowest state in its own cell, so where the boundary binds the mover it can have a higher one than the crystal and still carry more.", "known_errors": "In random cases without a gap, a second search, twice as hard and on another potential, changed the easiest direction's value by 0.03 eV on average (2% of the mean value), and by over 0.1 eV in 4 of 32, and the other direction's by 0.02 eV on average (1% of the mean value), and by over 0.1 eV in 3 of 32. In tests, mostly of metals' grain boundaries, a new search in a cell of about twice the area changed the easiest direction's value by 0.15 eV on average (8% of the mean value), and by over 0.1 eV in 7 of 12, and the other direction's by 0.13 eV on average (6% of the mean value), and by over 0.1 eV in 3 of 11. One ordered boundary or interface at 0 K isn't a real one, which is more disordered and has many routes. ", "lab_check": "Too few measurements could be compared to pass or fail our migration barriers in conducting compounds. The mean error of r²SCAN was 1.56 eV for 3 loosely measured activation energies of guests in films of TiN (205% of their size, with all of ours too high). Such measurements disagree widely, and a film may have open gaps between its grains.", "clean_boundary": {"method": "r²SCAN", "crystal": "WC type", "disorientation_deg": 71.8, "energy_J_m2": 2.235, "excess_volume_A": 0.31, "roomiest_hole_radius_A": 2.03, "roomiest_hole_radius_in_the_bulk_A": 1.84, "repeat_in_coincidence_cells": 1, "found_by": "A search of 2,001 trials on interatomic potentials, ranked by the learned PET-MAD, varied the grains' slide, the boundary's number of atoms and its repeat, at the crystal's composition. r²SCAN relaxed the lowest candidates, and this is the lowest of those that ended soundly, or the simplest that ties with it."}, "in_the_perfect_crystal": [{"defect": "O in place of N, with one N vacancy", "searched": {"PET-MAD": {"starts": 41, "forms": 11, "paths": 71}, "r²SCAN": {"forms": 9, "paths": 2, "further_tops_looked_at": 2}}, "forms": [{"form": "A", "O": {"neighbours_A": {"Ta": [2.23, 2.23, 2.23, 2.27, 2.27, 2.27]}, "next_atom_beyond_those_A": 2.86, "Voronoi_volume_A3": 11.0, "from_the_nearest_N_site_A": 0.03, "Bader_charge_e": -1.34, "moment_muB": 0.0}, "emptiest_N_site_before_it_was_emptied": {"neighbours_A": {"Ta": [2.23, 2.23, 2.23, 2.23, 2.23, 2.23]}, "next_atom_beyond_those_A": 2.88, "Voronoi_volume_A3": 10.8}, "nearest_atom_to_that_site_now_A": 2.23, "O_to_that_A": 2.91, "over_the_lowest_form_eV": {"r²SCAN": 0.0}}, {"form": "B", "O": {"neighbours_A": {"Ta": [2.24, 2.24, 2.25, 2.25, 2.26, 2.27]}, "next_atom_beyond_those_A": 2.87, "Voronoi_volume_A3": 11.0, "from_the_nearest_N_site_A": 0.01, "Bader_charge_e": -1.33, "moment_muB": 0.01}, "emptiest_N_site_before_it_was_emptied": {"neighbours_A": {"Ta": [2.23, 2.23, 2.23, 2.23, 2.23, 2.23]}, "next_atom_beyond_those_A": 2.88, "Voronoi_volume_A3": 10.8}, "nearest_atom_to_that_site_now_A": 2.21, "O_to_that_A": 4.13, "over_the_lowest_form_eV": {"r²SCAN": 0.02}}, {"form": "C", "O": {"neighbours_A": {"Ta": [2.24, 2.24, 2.25, 2.25, 2.26, 2.26]}, "next_atom_beyond_those_A": 2.89, "Voronoi_volume_A3": 11.2, "from_the_nearest_N_site_A": 0.01, "Bader_charge_e": -1.34, "moment_muB": 0.01}, "emptiest_N_site_before_it_was_emptied": {"neighbours_A": {"Ta": [2.23, 2.23, 2.23, 2.23, 2.23, 2.23]}, "next_atom_beyond_those_A": 2.88, "Voronoi_volume_A3": 10.8}, "nearest_atom_to_that_site_now_A": 2.23, "O_to_that_A": 2.95, "over_the_lowest_form_eV": {"r²SCAN": 0.07}}], "main_hops": [{"hop": 1, "between_forms": ["C", "C"], "atoms_that_move_A": [["O", 2.96]], "O_at_the_top": {"neighbours_A": {"Ta": [2.01, 2.01, 2.38, 2.39, 2.39, 2.39], "N": [2.24]}, "next_atom_beyond_those_A": 3.0, "Voronoi_volume_A3": 11.5, "Bader_charge_e": -1.39}, "top_over_its_two_ends_eV": {"r²SCAN": [3.2, 3.2]}, "top_over_the_lowest_form_eV": {"r²SCAN": 3.27}}, {"hop": 2, "between_forms": ["C", "C"], "atoms_that_move_A": [["N", 2.91]], "N_at_the_top": {"neighbours_A": {"Ta": [2.01, 2.01, 2.34, 2.34, 2.34, 2.34], "N": [2.24]}, "next_atom_beyond_those_A": 3.09, "Voronoi_volume_A3": 11.2, "Bader_charge_e": -1.72}, "top_over_its_two_ends_eV": {"r²SCAN": [4.0, 4.0]}, "top_over_the_lowest_form_eV": {"r²SCAN": 4.07}}], "lowest_route_in_any_direction": {"hops_in_a_repeat": 4, "repeat_A": 2.94, "highest_hop": 2, "migration_barrier_eV": {"r²SCAN": 4.07, "PBEsol": 3.66, "RPBE": 3.52}}}], "at_the_boundary": [{"defect": "O in place of N, with one N vacancy", "searched": {"PET-MAD": {"starts": 162, "forms": 189, "paths": 869}, "r²SCAN": {"forms": 27, "paths": 12, "further_tops_looked_at": 3}}, "forms": [{"form": "A", "O": {"height_A": 1.72, "neighbours_A": {"Ta": [2.11, 2.14, 2.14]}, "next_atom_beyond_those_A": 2.36, "Voronoi_volume_A3": 12.8, "from_the_nearest_N_site_A": 0.05, "Bader_charge_e": -1.31}, "emptiest_N_site_before_it_was_emptied": {"height_A": 0.85, "neighbours_A": {"Ta": [2.09, 2.14, 2.14, 2.16, 2.16]}, "next_atom_beyond_those_A": 2.48, "Voronoi_volume_A3": 10.7}, "nearest_atom_to_that_site_now_A": 2.0, "O_to_that_A": 5.05, "over_the_lowest_form_eV": {"r²SCAN": 0.0}}, {"form": "B", "O": {"height_A": 1.64, "neighbours_A": {"Ta": [2.09, 2.13, 2.17, 2.3, 2.57], "N": [2.43]}, "next_atom_beyond_those_A": 2.7, "Voronoi_volume_A3": 11.5, "from_the_nearest_N_site_A": 0.07, "Bader_charge_e": -1.3}, "emptiest_N_site_before_it_was_emptied": {"height_A": 0.85, "neighbours_A": {"Ta": [2.09, 2.14, 2.14, 2.16, 2.16]}, "next_atom_beyond_those_A": 2.48, "Voronoi_volume_A3": 10.7}, "nearest_atom_to_that_site_now_A": 1.99, "O_to_that_A": 3.9, "over_the_lowest_form_eV": {"r²SCAN": 0.08}}, {"form": "C", "O": {"height_A": 1.76, "neighbours_A": {"Ta": [2.1, 2.14, 2.14, 2.31]}, "next_atom_beyond_those_A": 2.67, "Voronoi_volume_A3": 13.2, "from_the_nearest_N_site_A": 0.09, "Bader_charge_e": -1.31}, "emptiest_N_site_before_it_was_emptied": {"height_A": 1.68, "neighbours_A": {"Ta": [2.13, 2.13, 2.13, 2.25, 2.46]}, "next_atom_beyond_those_A": 2.79, "Voronoi_volume_A3": 12.3}, "nearest_atom_to_that_site_now_A": 2.14, "O_to_that_A": 2.94, "over_the_lowest_form_eV": {"r²SCAN": 0.11}}, {"form": "D", "O": {"height_A": 1.67, "neighbours_A": {"Ta": [2.08, 2.13, 2.14, 2.27], "N": [2.48]}, "next_atom_beyond_those_A": 2.69, "Voronoi_volume_A3": 12.0, "from_the_nearest_N_site_A": 0.11, "Bader_charge_e": -1.3}, "emptiest_N_site_before_it_was_emptied": {"height_A": 1.63, "neighbours_A": {"Ta": [2.12, 2.12, 2.18, 2.23, 2.23]}, "next_atom_beyond_those_A": 2.48, "Voronoi_volume_A3": 11.1}, "nearest_atom_to_that_site_now_A": 2.09, "O_to_that_A": 3.02, "over_the_lowest_form_eV": {"r²SCAN": 0.55}}, {"form": "E", "O": {"height_A": 0.38, "neighbours_A": {"Ta": [2.23, 2.25, 2.3, 2.3, 2.4, 2.43]}, "next_atom_beyond_those_A": 2.91, "Voronoi_volume_A3": 12.3, "from_the_nearest_N_site_A": 0.07, "Bader_charge_e": -1.34}, "emptiest_N_site_before_it_was_emptied": {"height_A": 1.68, "neighbours_A": {"Ta": [2.13, 2.13, 2.13, 2.25, 2.46]}, "next_atom_beyond_those_A": 2.79, "Voronoi_volume_A3": 12.3}, "nearest_atom_to_that_site_now_A": 2.14, "O_to_that_A": 4.12, "over_the_lowest_form_eV": {"r²SCAN": 1.27}}, {"form": "F", "O": {"height_A": 1.71, "neighbours_A": {"Ta": [1.92, 2.03, 2.03], "N": [2.34]}, "next_atom_beyond_those_A": 2.86, "Voronoi_volume_A3": 12.7, "from_the_nearest_N_site_A": 1.72, "Bader_charge_e": -1.3}, "emptiest_N_site_before_it_was_emptied": {"height_A": 1.63, "neighbours_A": {"Ta": [2.12, 2.12, 2.18, 2.23, 2.23]}, "next_atom_beyond_those_A": 2.48, "Voronoi_volume_A3": 11.1}, "nearest_atom_to_that_site_now_A": 1.72, "O_to_that_A": 1.72, "over_the_lowest_form_eV": {"r²SCAN": 2.6}}, {"form": "G", "O": {"height_A": 0.51, "neighbours_A": {"Ta": [1.89, 1.93, 1.96]}, "next_atom_beyond_those_A": 2.33, "Voronoi_volume_A3": 12.2, "from_the_nearest_N_site_A": 2.07, "Bader_charge_e": -1.27}, "emptiest_N_site_before_it_was_emptied": {"height_A": 0.39, "neighbours_A": {"Ta": [2.19, 2.19, 2.26, 2.26, 2.33, 2.44]}, "next_atom_beyond_those_A": 2.94, "Voronoi_volume_A3": 11.9}, "nearest_atom_to_that_site_now_A": 2.16, "O_to_that_A": 2.31, "over_the_lowest_form_eV": {"r²SCAN": 3.02}}, {"form": "H", "O": {"height_A": 0.18, "neighbours_A": {"Ta": [2.17, 2.18, 2.23, 2.41, 2.41]}, "next_atom_beyond_those_A": 2.84, "Voronoi_volume_A3": 12.4, "from_the_nearest_N_site_A": 0.45, "Bader_charge_e": -1.31}, "emptiest_N_site_before_it_was_emptied": {"height_A": 0.39, "neighbours_A": {"Ta": [2.19, 2.19, 2.26, 2.26, 2.33, 2.44]}, "next_atom_beyond_those_A": 2.94, "Voronoi_volume_A3": 11.9}, "nearest_atom_to_that_site_now_A": 2.03, "O_to_that_A": 2.97, "host_atoms_well_off_their_sites": 1, "over_the_lowest_form_eV": {"r²SCAN": 3.18}}, {"form": "I", "O": {"height_A": 0.05, "neighbours_A": {"Ta": [2.08, 2.13, 2.3, 2.38], "N": [2.42]}, "next_atom_beyond_those_A": 2.73, "Voronoi_volume_A3": 12.2, "from_the_nearest_N_site_A": 0.55, "Bader_charge_e": -1.28}, "emptiest_N_site_before_it_was_emptied": {"height_A": 1.68, "neighbours_A": {"Ta": [2.13, 2.13, 2.13, 2.25, 2.46]}, "next_atom_beyond_those_A": 2.79, "Voronoi_volume_A3": 12.3}, "nearest_atom_to_that_site_now_A": 2.11, "O_to_that_A": 4.3, "host_atoms_well_off_their_sites": 1, "over_the_lowest_form_eV": {"r²SCAN": 3.75}}], "main_hops": [{"hop": 1, "between_forms": ["F", "D"], "atoms_that_move_A": [["O", 1.76]], "O_at_the_top": {"height_A": 1.59, "neighbours_A": {"Ta": [1.91, 2.05]}, "next_atom_beyond_those_A": 2.43, "Voronoi_volume_A3": 13.3, "Bader_charge_e": -1.3}, "top_over_its_two_ends_eV": {"r²SCAN": [0.08, 2.13]}, "top_over_the_lowest_form_eV": {"r²SCAN": 2.68}}, {"hop": 2, "between_forms": ["G", "E"], "atoms_that_move_A": [["O", 2.37]], "O_at_the_top": {"height_A": 0.2, "neighbours_A": {"Ta": [1.85, 1.86, 1.89]}, "next_atom_beyond_those_A": 2.47, "Voronoi_volume_A3": 13.0, "Bader_charge_e": -1.3}, "top_over_its_two_ends_eV": {"r²SCAN": [1.29, 3.04]}, "top_over_the_lowest_form_eV": {"r²SCAN": 4.31}}, {"hop": 3, "between_forms": ["I", "H"], "atoms_that_move_A": [["N", 2.04]], "N_at_the_top": {"height_A": 0.66, "neighbours_A": {"Ta": [1.88, 1.88, 1.92]}, "next_atom_beyond_those_A": 2.46, "Voronoi_volume_A3": 11.8, "Bader_charge_e": -1.65}, "top_over_its_two_ends_eV": {"r²SCAN": [1.49, 2.07]}, "top_over_the_lowest_form_eV": {"r²SCAN": 5.25}}], "lowest_route_along_[1-210]": {"hops_in_a_repeat": 6, "repeat_A": {"[1-210]": 2.94, "[30-3-2]": 0.0}, "highest_hop": 1, "migration_barrier_eV": {"r²SCAN": 2.68, "PBEsol": 2.7, "RPBE": 2.36}}, "lowest_route_along_[30-3-2]": {"hops_in_a_repeat": 20, "repeat_A": {"[1-210]": 1.47, "[30-3-2]": 8.16}, "highest_hop": 3, "migration_barrier_eV": {"r²SCAN": 5.25, "PBEsol": 5.38, "RPBE": 4.76}}}], "result": {"in the perfect crystal": {"migration_barrier_eV": {"r²SCAN": 4.07, "PBEsol": 3.66, "RPBE": 3.52}}, "along [1-210]": {"migration_barrier_eV": {"r²SCAN": 2.68, "PBEsol": 2.7, "RPBE": 2.36}}, "along [30-3-2]": {"migration_barrier_eV": {"r²SCAN": 5.25, "PBEsol": 5.38, "RPBE": 4.76}}, "segregation_energy_eV_negative_if_bound": {"r²SCAN": -4.23, "PBEsol": -3.96, "RPBE": -3.91}, "easiest_top_over_the_lowest_state_in_the_perfect_crystal_eV": {"r²SCAN": -1.55, "PBEsol": -1.25, "RPBE": -1.55}, "easiest_direction_less_the_perfect_crystal_eV": {"r²SCAN": -1.39, "PBEsol": -0.96, "RPBE": -1.16}, "agreement": "The methods agree on the sign. In r²SCAN, PBEsol and RPBE the migration barrier is lower along the boundary. They span 0.43 eV, or 31% of the largest.", "with_the_segregation_energy_counted": {"about": "That difference plus the segregation energy is the change in the activation energy of the flux that this defect carries, while it's dilute and in equilibrium with the perfect crystal. A strongly bound one soon fills its sites, and then gains less. Another defect may carry more.", "easiest_direction_less_the_perfect_crystal_eV": {"r²SCAN": -5.63, "PBEsol": -4.92, "RPBE": -5.07}, "agreement": "The methods agree on the sign. In r²SCAN, PBEsol and RPBE that flux has a lower activation energy along the boundary. They span 0.71 eV, or 13% of the largest."}, "log10_rates": {"about": "The common logarithm of (kT/h) exp(−E/kT), per second, with that migration barrier as E. The prefactor is assumed, and entropies and correlation are left out, so it may be off by a few powers of ten. It's for a defect that is already there.", "at_100_C": {"easiest direction": {"r²SCAN": -23.3, "PBEsol": -23.6, "RPBE": -19.0, "spread": 4.6}, "perfect crystal": {"r²SCAN": -42.1, "PBEsol": -36.5, "RPBE": -34.7, "spread": 7.4}}, "at_400_C": {"easiest direction": {"r²SCAN": -6.9, "PBEsol": -7.1, "RPBE": -4.5, "spread": 2.6}, "perfect crystal": {"r²SCAN": -17.3, "PBEsol": -14.3, "RPBE": -13.2, "spread": 4.1}}}}, "structures": {"of": "O in place of N, with one N vacancy, at the boundary, relaxed in r²SCAN", "cell_A": [[8.8095, 0.0, 0.0], [4.4048, 8.1564, 0.0], [0.0, 0.0, 25.8079]], "boundary_at_z_A": 12.9, "symbols": "Ta Ta Ta Ta Ta Ta Ta Ta Ta Ta Ta Ta N N N N N N N N N N N N Ta Ta Ta Ta Ta Ta Ta Ta Ta Ta Ta Ta Ta Ta Ta Ta Ta Ta Ta Ta Ta Ta Ta Ta Ta Ta Ta Ta Ta Ta Ta Ta Ta Ta Ta Ta Ta Ta Ta Ta Ta Ta Ta Ta Ta Ta Ta Ta Ta Ta Ta Ta Ta Ta Ta Ta Ta Ta Ta Ta Ta Ta Ta Ta Ta Ta Ta Ta Ta Ta Ta Ta N N N N N N N N N N N N N N N N N N N N N N N N N N N N N N N N N N N N N N N N N N N N N N N N N N N N N N N N N N N N N N N N N N N N N N O", "lowest_form_A": [[2.94, 3.13, 0.38], [1.47, 5.54, 1.38], [2.94, 0.81, 24.15], [2.94, 6.53, 25.02], [5.87, 3.13, 0.38], [4.4, 5.54, 1.38], [5.87, 0.81, 24.15], [5.87, 6.53, 25.02], [8.81, 3.13, 0.38], [7.34, 5.54, 1.38], [8.81, 0.81, 24.15], [8.81, 6.53, 25.02], [1.47, 7.65, 0.39], [1.47, 2.01, 1.63], [2.94, 4.47, 24.13], [1.47, 2.12, 24.96], [4.4, 7.65, 0.39], [4.4, 2.01, 1.63], [5.87, 4.47, 24.13], [4.4, 2.12, 24.96], [7.34, 7.65, 0.39], [7.34, 2.01, 1.63], [8.81, 4.47, 24.13], [7.34, 2.12, 24.96], [2.94, 8.04, 2.06], [2.94, 2.23, 3.15], [1.47, 4.62, 4.03], [2.94, 7.03, 4.88], [2.94, 1.23, 5.82], [1.47, 3.62, 6.72], [2.94, 6.01, 7.6], [2.93, 0.22, 8.54], [1.47, 2.61, 9.38], [2.95, 4.97, 10.28], [1.47, 7.36, 11.26], [1.47, 1.54, 12.12], [1.47, 5.12, 13.36], [2.9, 2.6, 14.28], [1.47, 0.08, 14.95], [1.47, 5.91, 16.08], [2.94, 3.52, 16.93], [1.47, 1.12, 17.76], [1.47, 6.93, 18.72], [2.94, 4.55, 19.61], [1.47, 2.16, 20.5], [1.47, 7.95, 21.42], [2.94, 5.56, 22.3], [1.47, 3.23, 23.19], [5.87, 8.04, 2.06], [5.87, 2.23, 3.15], [4.4, 4.62, 4.03], [5.87, 7.03, 4.88], [5.87, 1.23, 5.82], [4.41, 3.62, 6.72], [5.87, 6.01, 7.62], [5.87, 0.23, 8.53], [4.41, 2.62, 9.42], [5.87, 4.99, 10.35], [4.38, 7.37, 11.26], [4.4, 1.64, 12.12], [4.38, 4.82, 13.18], [5.87, 2.57, 14.31], [4.4, 0.1, 14.97], [4.41, 5.9, 16.0], [5.87, 3.52, 16.93], [4.4, 1.12, 17.78], [4.41, 6.93, 18.7], [5.87, 4.55, 19.61], [4.4, 2.16, 20.5], [4.41, 7.95, 21.42], [5.87, 5.56, 22.3], [4.4, 3.23, 23.19], [8.81, 8.04, 2.06], [8.81, 2.23, 3.15], [7.34, 4.62, 4.03], [8.81, 7.03, 4.88], [8.81, 1.23, 5.82], [7.34, 3.62, 6.72], [8.81, 6.01, 7.6], [8.81, 0.22, 8.54], [7.34, 2.62, 9.42], [8.79, 4.97, 10.28], [7.37, 7.37, 11.26], [7.34, 1.64, 12.12], [7.36, 4.82, 13.18], [8.84, 2.6, 14.28], [7.34, 0.1, 14.97], [7.33, 5.9, 16.0], [8.81, 3.52, 16.93], [7.34, 1.12, 17.78], [7.34, 6.93, 18.7], [8.81, 4.55, 19.61], [7.34, 2.16, 20.5], [7.34, 7.95, 21.42], [8.81, 5.56, 22.3], [7.34, 3.23, 23.19], [2.94, 4.28, 2.41], [1.47, 6.74, 3.22], [1.47, 0.93, 4.17], [2.94, 3.32, 5.08], [1.47, 5.73, 5.95], [2.94, 8.09, 6.87], [2.94, 2.31, 7.76], [1.47, 4.71, 8.64], [2.94, 7.09, 9.57], [2.94, 1.34, 10.48], [2.92, 6.04, 12.08], [2.95, 0.48, 13.28], [2.91, 6.14, 14.55], [1.47, 3.85, 15.34], [2.94, 1.4, 16.12], [2.94, 7.22, 17.06], [1.47, 4.83, 17.99], [2.94, 2.43, 18.85], [1.47, 0.07, 19.75], [1.47, 5.86, 20.65], [2.94, 3.46, 21.53], [1.47, 1.08, 22.46], [1.47, 6.85, 23.37], [5.87, 4.28, 2.41], [4.4, 6.74, 3.22], [4.4, 0.93, 4.17], [5.87, 3.32, 5.09], [4.41, 5.73, 5.96], [5.87, 8.09, 6.86], [5.87, 2.32, 7.77], [4.4, 4.72, 8.65], [5.87, 7.1, 9.58], [5.87, 1.34, 10.48], [4.4, 3.74, 11.26], [5.87, 0.5, 13.29], [5.87, 6.1, 14.39], [4.41, 3.84, 15.29], [5.87, 1.39, 16.14], [5.87, 7.21, 17.02], [4.41, 4.84, 17.96], [5.87, 2.43, 18.85], [4.4, 0.07, 19.76], [4.41, 5.86, 20.64], [5.87, 3.47, 21.53], [4.4, 1.08, 22.46], [4.41, 6.85, 23.37], [8.81, 4.28, 2.41], [7.34, 6.74, 3.22], [7.34, 0.93, 4.17], [8.81, 3.32, 5.08], [7.34, 5.73, 5.96], [8.81, 8.09, 6.87], [8.81, 2.31, 7.76], [7.34, 4.72, 8.65], [8.81, 7.09, 9.57], [8.81, 1.34, 10.48], [7.34, 3.74, 11.26], [8.82, 6.04, 12.08], [8.8, 0.48, 13.28], [8.84, 6.14, 14.55], [7.34, 3.84, 15.29], [8.81, 1.4, 16.12], [8.8, 7.22, 17.06], [7.34, 4.84, 17.96], [8.81, 2.43, 18.85], [7.34, 0.07, 19.76], [7.34, 5.86, 20.64], [8.81, 3.46, 21.53], [7.34, 1.08, 22.46], [7.34, 6.85, 23.37], [1.47, 3.71, 11.18]], "top_of_the_easiest_route_A": [[2.94, 3.13, 0.38], [1.47, 5.54, 1.38], [2.94, 0.81, 24.15], [2.94, 6.53, 25.02], [5.87, 3.13, 0.38], [4.4, 5.54, 1.38], [5.87, 0.81, 24.15], [5.87, 6.53, 25.02], [8.81, 3.13, 0.38], [7.34, 5.54, 1.38], [8.81, 0.81, 24.15], [8.81, 6.53, 25.02], [1.47, 7.65, 0.39], [1.47, 2.01, 1.63], [2.94, 4.47, 24.13], [1.47, 2.12, 24.96], [4.4, 7.65, 0.39], [4.4, 2.01, 1.63], [5.87, 4.47, 24.13], [4.4, 2.12, 24.96], [7.34, 7.65, 0.39], [7.34, 2.01, 1.63], [8.81, 4.47, 24.13], [7.34, 2.12, 24.96], [2.94, 8.04, 2.06], [2.93, 2.23, 3.15], [1.46, 4.62, 4.02], [2.93, 7.03, 4.87], [2.93, 1.23, 5.82], [1.46, 3.62, 6.7], [2.93, 6.02, 7.6], [2.93, 0.23, 8.53], [1.46, 2.62, 9.38], [2.92, 5.0, 10.28], [1.46, 7.36, 11.28], [1.46, 1.69, 12.08], [1.37, 4.69, 12.99], [2.94, 2.61, 14.31], [1.51, 0.17, 14.92], [1.45, 5.89, 16.02], [2.94, 3.52, 16.94], [1.47, 1.11, 17.78], [1.48, 6.92, 18.71], [2.94, 4.54, 19.62], [1.47, 2.15, 20.51], [1.47, 7.94, 21.42], [2.94, 5.56, 22.31], [1.47, 3.23, 23.2], [5.87, 8.04, 2.06], [5.87, 2.23, 3.15], [4.4, 4.62, 4.03], [5.87, 7.03, 4.87], [5.87, 1.23, 5.82], [4.4, 3.62, 6.71], [5.86, 6.02, 7.6], [5.86, 0.23, 8.53], [4.39, 2.61, 9.39], [5.88, 4.99, 10.29], [4.39, 7.39, 11.29], [4.41, 1.62, 12.12], [4.39, 4.71, 12.89], [5.89, 2.64, 14.3], [4.41, 0.1, 14.98], [4.48, 5.81, 16.09], [5.89, 3.51, 16.96], [4.41, 1.12, 17.79], [4.41, 6.92, 18.72], [5.88, 4.54, 19.63], [4.41, 2.15, 20.51], [4.41, 7.94, 21.42], [5.88, 5.56, 22.31], [4.41, 3.23, 23.2], [8.81, 8.04, 2.06], [8.81, 2.23, 3.15], [7.34, 4.62, 4.02], [8.8, 7.03, 4.87], [8.8, 1.23, 5.82], [7.33, 3.62, 6.7], [8.8, 6.02, 7.59], [8.8, 0.23, 8.53], [7.33, 2.62, 9.38], [8.78, 4.98, 10.25], [7.32, 7.37, 11.27], [7.34, 1.74, 12.07], [7.38, 5.02, 13.33], [8.78, 2.62, 14.31], [7.3, 0.23, 14.92], [7.37, 5.91, 16.06], [8.82, 3.52, 16.94], [7.35, 1.11, 17.78], [7.35, 6.92, 18.72], [8.82, 4.54, 19.62], [7.35, 2.15, 20.51], [7.35, 7.94, 21.42], [8.81, 5.56, 22.3], [7.34, 3.23, 23.2], [2.94, 4.28, 2.4], [1.46, 6.74, 3.21], [1.46, 0.93, 4.16], [2.93, 3.32, 5.08], [1.46, 5.73, 5.94], [2.93, 8.09, 6.86], [2.93, 2.32, 7.75], [1.46, 4.72, 8.62], [2.93, 7.1, 9.58], [2.93, 1.33, 10.47], [1.45, 3.72, 11.19], [2.9, 6.06, 12.18], [2.91, 0.53, 13.32], [1.47, 3.88, 15.29], [2.93, 1.4, 16.14], [2.95, 7.19, 17.04], [1.48, 4.83, 17.97], [2.94, 2.42, 18.85], [1.47, 0.06, 19.76], [1.47, 5.85, 20.64], [2.94, 3.46, 21.53], [1.47, 1.08, 22.46], [1.47, 6.85, 23.37], [5.87, 4.28, 2.4], [4.4, 6.74, 3.21], [4.4, 0.93, 4.16], [5.87, 3.32, 5.08], [4.4, 5.73, 5.95], [5.86, 8.09, 6.86], [5.86, 2.32, 7.75], [4.4, 4.72, 8.63], [5.86, 7.1, 9.58], [5.86, 1.34, 10.47], [4.39, 3.7, 11.2], [5.88, 6.07, 12.19], [5.9, 0.54, 13.32], [4.41, 3.86, 15.36], [5.87, 1.41, 16.14], [5.88, 7.2, 17.05], [4.41, 4.81, 18.02], [5.88, 2.42, 18.86], [4.41, 0.06, 19.75], [4.41, 5.85, 20.65], [5.88, 3.46, 21.53], [4.41, 1.08, 22.46], [4.41, 6.85, 23.37], [8.81, 4.28, 2.4], [7.34, 6.74, 3.21], [7.34, 0.93, 4.16], [8.8, 3.32, 5.08], [7.33, 5.73, 5.94], [8.8, 8.09, 6.86], [8.8, 2.32, 7.74], [7.33, 4.72, 8.62], [8.8, 7.1, 9.56], [8.8, 1.34, 10.47], [7.33, 3.73, 11.17], [8.78, 6.05, 12.05], [8.82, 0.66, 13.25], [8.83, 6.13, 14.53], [7.35, 3.88, 15.33], [8.82, 1.38, 16.13], [8.83, 7.21, 17.05], [7.36, 4.82, 18.0], [8.82, 2.42, 18.85], [7.35, 0.06, 19.75], [7.35, 5.85, 20.65], [8.81, 3.46, 21.53], [7.34, 1.08, 22.46], [7.34, 6.85, 23.37], [4.05, 6.75, 14.49]]}, "run_times": ["search for forms and paths on the learned potential PET-MAD (167 atoms): 6,095 s on 16 vCPUs (AMD EPYC).", "r²SCAN relaxations of forms, paths and saddles in the DFT code, in which at least one calculation stopped for want of memory, 3 runs: 473 to 523 s each on 8 vCPUs (AMD EPYC, AMD EPYC 9755).", "r²SCAN relaxations of forms, paths and saddles in the DFT code, 12 runs (167 atoms): 24 to 249 s each on one H100.", "force constants on the learned potential PET-MAD, from which DFT's optimiser starts, 10 runs (167 atoms): 55 to 347 s each on 8 vCPUs (AMD EPYC, Intel Xeon).", "search for forms and paths on the learned potential PET-MAD, 11 runs (127 to 167 atoms): 3 to 1,686 s each on 8 vCPUs (AMD EPYC, Intel Xeon).", "r²SCAN single point, with a search for lower electronic states, in the DFT code, 21 runs (127 to 432 atoms): 46 to 244 s each on one H100.", "PBEsol stresses of the perfect crystal, for its lattice, in the DFT code (2 atoms): 7 s on 16 vCPUs (AMD EPYC).", "PBEsol single point, with a search for lower electronic states, in the DFT code, 7 runs (127 to 168 atoms): 30 to 39 s each on one H100.", "RPBE stresses of the perfect crystal, for its lattice, in the DFT code (2 atoms): 10 s on 16 vCPUs (AMD EPYC).", "RPBE single point, with a search for lower electronic states, in the DFT code, 7 runs (127 to 168 atoms): 24 to 58 s each on one H100.", "r²SCAN relaxations of forms, paths and saddles in the DFT code, 10 runs (127 atoms): 647 to 3,952 s each on 8 vCPUs (AMD EPYC, Intel Xeon).", "r²SCAN single point, with a search for lower electronic states, in the DFT code (128 atoms): 2,145 s on 16 vCPUs (Intel Xeon).", "PBEsol single point, with a search for lower electronic states, in the DFT code (128 atoms): 1,589 s on 16 vCPUs (Intel Xeon).", "RPBE single point, with a search for lower electronic states, in the DFT code (128 atoms): 1,427 s on 16 vCPUs (Intel Xeon).", "r²SCAN relaxation (127 atoms): 221 s on 8 vCPUs (AMD EPYC).", "r²SCAN relaxation (431 atoms): 41 s on one H100."]}